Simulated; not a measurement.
{"formula": "VMoN2", "space_group": "P6_3/mmc", "property": "Bader charges", "method": {"name": "r²SCAN, with Bader's analysis of the density", "program": "our DFT code", "known_error": "In our tests on over 100 crystals, our DFT code's and VASP's mean charges of an element differed by 0.01 e in the median, and by about 0.3 e at most, in perchlorates, where our DFT code's match a calculation with all the electrons."}, "notes": ["A Bader charge is not an oxidation state: in a salt it's usually smaller, and in an alloy it also counts how the atoms share the space.", "Our own script averages the atoms' charges, and gives any maximum of the density on a bond between two like atoms of a non-metal or metalloid to those atoms.", "Electrons between the atoms, as in an electride, count as an atom's unless the density has a maximum there.", "The remaining notes are on the crystal's structure and ground state.", "r²SCAN can give a metal moments that are too large, or that the real one lacks, and can choose the wrong order."], "caution": "The crystal's structure or ground state is in some doubt; see the notes after the results.", "structure": {"cell": {"a": 2.845, "c": 10.847}, "sites": [["V", "2a", 0, 0, 0], ["Mo", "2b", 0, 0, 0.25], ["N", "4f", "1/3", "2/3", 0.1238]], "relaxed_in": "r²SCAN", "starting_structure": "a guess, made by putting other elements into another crystal's structure, and relaxing or resizing it with learned potentials"}, "values": {"mean_charges_e": {"V": 1.5, "Mo": 1.54, "N": -1.52}, "mean_basin_volumes_Å3": {"V": 8.2, "Mo": 10.6, "N": 9.6}}, "ground_state": {"method": "r²SCAN", "program": "our DFT code", "energy_above_hull_meV_per_atom": 38, "magnetic_order": "antiferromagnetic"}, "notes_on_the_results": {"notes": ["The remaining notes are on the crystal's structure and ground state.", "In its magnetic order, a distortion shifts atoms by up to 0.01 Å, which is averaged out in the structure that is given."]}, "run_times": {"this_property": ["Our DFT code, r²SCAN single point with Bader charges (16 atoms, 900 k-points, spin-polarised): 31 s on 16 vCPUs (AMD EPYC)."]}}